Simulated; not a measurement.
{"material": "P6₃/mmc MoS₂(0001) on P6₃mc AlN(0001)A", "family": "junctions of semiconductors and insulators", "design": {"substrate": "AlN", "film": "MoS2", "fit": 1}, "method": "One abrupt interface between two stoichiometric slabs in vacuum, at 0 K, with the film strained to the substrate. Indices are on the axes of each space group's standard setting. Each crystal was relaxed beforehand in r²SCAN+rVV10 in VASP. The learned potential PET-MAD ranked its faces and endings, and with D3 chose the arrangement, and but for magnetic metals and some other magnets set the film's thinning and inner displacements and each slab's far face, which DFT holds as they are. r²SCAN+rVV10 in our DFT code (PAW, 480 eV, dipole correction) relaxed up to 6 Å on each side of the interface, and the same atoms of each slab alone, for up to three pairs of endings. The values are those of the pair whose joined cell has the lowest energy in that DFT, once their unlike far faces are allowed for. The joined cells have the same atoms, and what one far face costs more than another is taken from single points of the same method, on slabs as wide as one repeat of the ending, which have those far faces, as the potential relaxed them, under the same top. Band edges are those of the unstrained bulk crystals in HSE06, plus any spin–orbit shift, lined up by the atoms' potentials in each slab's middle, and followed to the interface along any field there. The spin–orbit shifts of MoS₂ are from r²SCAN in VASP.", "check_against_measurements": {"summary": "The valence offsets were compared with published measurements on 103 pairs, whatever face was measured, and the conduction offsets on 40, many of them derived from measured gaps. They were 0.91 and 0.93 eV off (root mean square). Half of the valence offsets were within 0.38 eV, but 19 missed by over 1 eV, and the worst by 3.9 eV. Sorted afterwards, those with a face that is said to be made neutral by a partly filled plane, or with a warning of a field, did no better than predicting no change, and those with a gap of over 6 eV were about 1.2 eV off. The work and the dipole are unchecked. About a fifth of the library was added after this comparison: most of its magnets, ordered alloys and semimetals, every crystal of over 24 atoms, and those with Pr, Nd or a noble gas.", "properties": {"valence offset": {"bar": "missed, with a mean error in a change of 0.92 eV, against a bar of 0.35 and 1.76 for predicting no change", "least_change_taken_as_resolved": "0.95 eV"}, "conduction offset": {"bar": "missed, with a mean error in a change of 0.70 eV, against a bar of 0.35 and 1.42 for predicting no change", "least_change_taken_as_resolved": "0.95 eV"}}}, "warnings": ["Nothing tests how far the two crystals would react in time, or whether this interface could be grown. Other faces, endings or oxygen contents can give very different values."], "caution": "Some of these results are doubtful; see the notes after them.", "substrate": {"formula": "AlN", "space_group": "P6_3mc", "lattice_lengths_A": [3.102, 3.102, 4.972], "face": "(0001)A", "cells_in_the_ending": 4, "outer_planes_before_relaxing": "N, Al₄ at 1.9 Å, N₄ at 2.5 Å", "on_the_relaxed_bare_face": "each element's outermost atom lies at a depth of 0.0 Å for N and 1.1 Å for Al", "hse06_gap_eV": 5.64, "r2scan_rvv10_gap_without_spin_orbit_coupling_eV": 4.88, "spin_orbit_coupling_included": false, "bare_ionisation_energy_eV": 8.2, "bare_electron_affinity_eV": 2.55}, "film": {"formula": "MoS2", "space_group": "P6_3/mmc", "lattice_lengths_A": [3.175, 3.175, 12.402], "face": "(0001)", "cells_in_the_ending": 1, "outer_planes_before_relaxing": "S, Mo at 1.6 Å", "on_the_relaxed_bare_face": "each element's outermost atom lies at a depth of 0.0 Å for S and 1.6 Å for Mo", "note": "The lattice lengths are the unstrained crystal's, and the bare levels the strained film's.", "hse06_gap_eV": 1.45, "r2scan_rvv10_gap_without_spin_orbit_coupling_eV": 1.01, "spin_orbit_coupling_included": true, "bare_ionisation_energy_eV": 5.61, "bare_electron_affinity_eV": 4.17}, "fit": "4 cells of MoS₂(0001) on 4 of AlN(0001)A, with [1-210] along [11-20], in 33.3 Å² and 120 atoms; the film is strained by −2.3% and −2.3% in the plane and +1.6% along its normal", "values": {"valence_offset_eV": 2.96, "conduction_offset_eV": -1.24, "work_of_separation_J_per_m2": 0.72, "shortest_distance_across_A": 1.6, "interface_dipole_eV": 0.38, "alignment": "straddling (type I), with the lower conduction edge in MoS₂ and the higher valence edge in MoS₂"}, "standard_errors": {"valence_offset_eV": 0.15, "conduction_offset_eV": 0.15, "interface_dipole_eV": 0.15}, "definitions": {"valence_offset_eV": "The film's valence edge less the substrate's.", "conduction_offset_eV": "The film's conduction edge less the substrate's.", "work_of_separation_J_per_m2": "The energy to part the interface into two relaxed slabs, with the film still strained.", "shortest_distance_across_A": "The shortest distance between an atom of the substrate and one of the film.", "interface_dipole_eV": "How far joining raises the film's levels against the substrate's, from where a common vacuum level puts them.", "standard_errors": "Rough allowances for tied endings, a field in a slab, charge in r²SCAN's bands or a semimetal's gap on the k-mesh. They aren't statistical, and leave out the method's own error."}, "search": ["the learned potential PET-MAD, with D3's dispersion, relaxed 32 placings of 2 pairs of endings, and has a work of separation of 1.37 J/m² for this one", "AlN(0001)A is made neutral by a partly filled outer plane, and ends, before relaxing and in 4 cells of its face, in N, Al₄ at 1.9 Å, N₄ at 2.5 Å", "MoS₂ ends, before relaxing and in one cell of its face, in S, Mo at 1.6 Å"], "other_endings": ["in the same DFT with AlN ending in Al₃, N₄ at 0.6 Å, Al₄ at 2.5 Å, which ranks 0.13 J/m² behind: valence offset +0.73 eV, conduction offset −3.47 eV, dipole +0.53 eV and work of separation 0.84 J/m², with a bare ionisation energy of 5.82 eV for AlN and S–Al nearest across (its joined cell's furthest atom, of Al, moved 0.23 Å; less sure, for a field in a slab, next to no gap in the joined cell, states deep in a bare slab's gap and a rearranged bare slab)"], "bonding": "shortest distance across 1.60 Å (S–N, the film's atom first); contacts within 1.17 times their covalent radii and 0.7 Å of both atoms' shortest: S–N 3.0 per nm² at 1.60 Å", "structure": {"cell_A": [[6.203, 0.0, 0.0], [-3.102, 5.372, 0.0], [0.0, 0.0, 60.48]], "symbols": "N N N Al Al Al Al N N N N Al Al Al Al N N N N Al Al Al Al N N N N Al Al Al Al N N N N Al Al Al Al N N N N Al Al Al Al N N N N Al Al Al Al N N N N Al Al Al Al N N N N Al Al Al Al N S Mo S S Mo S S Mo S S Mo S S Mo S S Mo S S Mo S S Mo S S Mo S S Mo S S Mo S S Mo S S Mo S S Mo S S Mo S S Mo S", "substrate_atoms": 72, "positions_from_the_learned_potential_A": [[3.12, 3.59, 7.8], [1.55, 0.87, 7.8], [-0.03, 3.59, 7.8], [1.55, 4.23, 8.33], [2.89, 1.91, 8.33], [-1.55, 4.48, 8.25], [0.21, 1.91, 8.33], [1.55, 4.5, 10.19], [3.12, 1.78, 10.19], [-1.55, 4.48, 10.22], [-0.02, 1.78, 10.19], [4.65, 0.89, 10.79], [3.13, 3.59, 10.76], [1.55, 0.87, 10.76], [-0.03, 3.59, 10.76], [4.65, 0.9, 12.66], [3.1, 3.58, 12.66], [1.55, 0.9, 12.66], [0.0, 3.58, 12.66], [1.55, 4.48, 13.25], [3.1, 1.79, 13.25], [-1.55, 4.48, 13.25], [0.0, 1.79, 13.25], [1.55, 4.48, 15.14], [3.1, 1.79, 15.14], [-1.55, 4.48, 15.14], [0.0, 1.79, 15.14], [4.65, 0.9, 15.73], [3.1, 3.58, 15.73], [1.55, 0.9, 15.73], [0.0, 3.58, 15.73], [4.65, 0.9, 17.63], [3.1, 3.58, 17.63], [1.55, 0.9, 17.63], [0.0, 3.58, 17.63], [1.55, 4.48, 18.22], [3.1, 1.79, 18.22], [-1.55, 4.48, 18.22], [0.0, 1.79, 18.22], [1.55, 4.48, 20.12], [3.1, 1.79, 20.12], [-1.55, 4.48, 20.12], [0.0, 1.79, 20.12], [4.65, 0.9, 20.7], [3.1, 3.58, 20.7], [1.55, 0.9, 20.7], [0.0, 3.58, 20.7], [4.65, 0.9, 22.6], [3.1, 3.58, 22.6], [1.55, 0.9, 22.6], [0.0, 3.58, 22.6], [1.55, 4.48, 23.19], [3.1, 1.79, 23.19], [-1.55, 4.48, 23.19], [0.0, 1.79, 23.19], [1.53, 4.47, 25.1], [3.1, 1.79, 25.13], [-1.53, 4.47, 25.1], [0.0, 1.81, 25.1], [4.68, 0.88, 25.61], [3.1, 3.61, 25.61], [1.52, 0.88, 25.61], [0.0, 3.58, 25.76], [4.65, 0.9, 27.51], [3.1, 3.58, 27.51], [1.55, 0.9, 27.51], [0.0, 3.58, 27.81], [1.65, 4.54, 28.24], [3.1, 1.79, 27.67], [-1.65, 4.54, 28.24], [0.0, 1.68, 28.24], [0.0, 0.0, 29.42], [-1.55, 4.47, 52.68], [1.55, 0.89, 51.11], [-1.56, 4.47, 49.53], [1.55, 0.9, 46.49], [-1.55, 4.48, 44.91], [1.55, 0.9, 43.33], [-1.55, 4.48, 40.19], [1.55, 0.9, 38.61], [-1.55, 4.48, 37.03], [0.0, 5.36, 34.03], [0.0, 3.58, 32.42], [0.0, 5.36, 30.81], [3.1, 1.79, 52.68], [3.1, 3.58, 51.11], [3.1, 1.79, 49.53], [3.1, 3.58, 46.49], [3.1, 1.79, 44.91], [3.1, 3.58, 43.33], [3.1, 1.79, 40.19], [3.1, 3.58, 38.61], [3.1, 1.79, 37.03], [-1.54, 2.69, 34.03], [4.6, 0.92, 32.43], [-1.54, 2.69, 30.81], [1.55, 4.47, 52.68], [4.65, 0.89, 51.11], [1.55, 4.47, 49.53], [4.65, 0.9, 46.49], [1.55, 4.48, 44.91], [4.65, 0.9, 43.33], [1.55, 4.48, 40.19], [4.65, 0.9, 38.61], [1.55, 4.48, 37.03], [-3.1, 5.37, 33.97], [3.1, 3.52, 32.43], [-3.1, 5.37, 31.02], [-0.0, 1.79, 52.68], [-0.0, 3.58, 51.11], [-0.0, 1.79, 49.53], [0.0, 3.58, 46.49], [0.0, 1.79, 44.91], [0.0, 3.58, 43.33], [-0.0, 1.79, 40.19], [-0.0, 3.58, 38.61], [-0.0, 1.79, 37.03], [1.54, 2.69, 34.03], [1.6, 0.92, 32.43], [1.54, 2.69, 30.81]], "relaxed_positions_A": [[3.12, 3.59, 7.8], [1.55, 0.87, 7.8], [-0.03, 3.59, 7.8], [1.55, 4.23, 8.33], [2.89, 1.91, 8.33], [-1.55, 4.48, 8.25], [0.21, 1.91, 8.33], [1.55, 4.5, 10.19], [3.12, 1.78, 10.19], [-1.55, 4.48, 10.22], [-0.02, 1.78, 10.19], [4.65, 0.89, 10.79], [3.13, 3.59, 10.76], [1.55, 0.87, 10.76], [-0.03, 3.59, 10.76], [4.65, 0.9, 12.66], [3.1, 3.58, 12.66], [1.55, 0.9, 12.66], [0.0, 3.58, 12.66], [1.55, 4.48, 13.25], [3.1, 1.79, 13.25], [-1.55, 4.48, 13.25], [0.0, 1.79, 13.25], [1.55, 4.48, 15.14], [3.1, 1.79, 15.14], [-1.55, 4.48, 15.14], [0.0, 1.79, 15.14], [4.65, 0.9, 15.73], [3.1, 3.58, 15.73], [1.55, 0.9, 15.73], [0.0, 3.58, 15.73], [4.65, 0.9, 17.63], [3.1, 3.58, 17.63], [1.55, 0.9, 17.63], [0.0, 3.58, 17.63], [1.55, 4.48, 18.22], [3.1, 1.79, 18.22], [-1.55, 4.48, 18.22], [0.0, 1.79, 18.22], [1.55, 4.48, 20.12], [3.1, 1.79, 20.12], [-1.55, 4.48, 20.12], [0.0, 1.79, 20.12], [4.65, 0.9, 20.7], [3.1, 3.58, 20.7], [1.55, 0.9, 20.7], [0.0, 3.58, 20.7], [4.65, 0.9, 22.6], [3.1, 3.58, 22.6], [1.55, 0.9, 22.6], [0.0, 3.58, 22.6], [1.55, 4.48, 23.19], [3.1, 1.79, 23.19], [-1.55, 4.48, 23.19], [0.0, 1.79, 23.19], [1.53, 4.48, 25.1], [3.1, 1.79, 25.07], [-1.54, 4.47, 25.1], [-0.01, 1.81, 25.1], [4.65, 0.9, 25.66], [3.09, 3.58, 25.63], [1.54, 0.9, 25.63], [-0.0, 3.58, 25.77], [4.61, 0.92, 27.55], [3.08, 3.56, 27.51], [1.56, 0.92, 27.51], [-0.01, 3.59, 27.78], [1.63, 4.54, 28.26], [3.08, 1.81, 27.98], [-1.66, 4.54, 28.2], [-0.01, 1.69, 28.26], [0.04, -0.02, 29.4], [-1.51, 4.45, 52.79], [1.59, 0.87, 51.21], [-1.51, 4.45, 49.63], [1.59, 0.87, 46.59], [-1.51, 4.45, 45.01], [1.59, 0.87, 43.43], [-1.51, 4.46, 40.29], [1.59, 0.87, 38.71], [-1.51, 4.46, 37.14], [0.05, 5.31, 33.92], [0.14, 3.5, 32.33], [0.09, 5.33, 30.7], [3.14, 1.76, 52.79], [3.14, 3.55, 51.21], [3.14, 1.76, 49.63], [3.14, 3.56, 46.59], [3.15, 1.77, 45.01], [3.15, 3.56, 43.43], [3.14, 1.77, 40.29], [3.14, 3.56, 38.71], [3.14, 1.77, 37.14], [-1.47, 2.68, 33.92], [4.69, 0.88, 32.37], [-1.47, 2.64, 30.7], [1.59, 4.45, 52.79], [4.69, 0.87, 51.21], [1.59, 4.45, 49.63], [4.7, 0.87, 46.59], [1.59, 4.45, 45.01], [4.7, 0.87, 43.43], [1.59, 4.46, 40.29], [4.7, 0.87, 38.71], [1.59, 4.46, 37.14], [-3.01, 5.32, 33.91], [3.08, 3.44, 32.36], [-3.01, 5.32, 30.99], [0.04, 1.76, 52.79], [0.04, 3.55, 51.21], [0.04, 1.76, 49.63], [0.04, 3.56, 46.59], [0.04, 1.77, 45.01], [0.04, 3.56, 43.43], [0.04, 1.77, 40.29], [0.04, 3.56, 38.71], [0.04, 1.77, 37.14], [1.59, 2.67, 34.04], [1.67, 0.99, 32.36], [1.65, 2.63, 30.58]], "largest_force_eV_per_A": 0.07}, "notes_on_the_results": {"warnings": ["The slab of AlN carries a field, by which its levels are put 0.99 eV lower at the interface than in its middle. The values are less sure for that.", "Alone, the slab of AlN has states deep in its gap, as a face that isn't fully reconstructed does. Its bare levels, the dipole and the work may therefore be far from a real surface's, and so may the line-up where the crystals hardly bond.", "The joined cell has next to no gap in r²SCAN, so the offsets depend on how the states there are filled.", "The joined cell has rearranged, moving an atom of N in AlN by 1.9 Å and an atom of Mo in MoS₂ by 1.9 Å, and another search could end elsewhere.", "Alone, the slab of AlN has rearranged, moving an atom of N by 1.9 Å. Its bare levels are that slab's, and the work is measured against it.", "Alone, the slab of MoS₂ has rearranged, moving an atom of Mo by 1.8 Å, much as in the joined cell. Its bare levels are that slab's, and the work is measured against it.", "The comparison with measurements ranked the pairs of endings by their works of separation less the learned potential's costs of cutting their faces, and wasn't repeated with this ranking."]}, "run_times": ["structure search with the learned potential PET-MAD and D3 (120 atoms): 567 s on 16 vCPUs (AMD EPYC).", "r²SCAN+rVV10 potentials and edges of a bulk crystal in our DFT code, 2 runs (4 to 6 atoms): 4 to 5 s each on 16 vCPUs (AMD EPYC, Intel Xeon).", "HSE06 band edges of a bulk crystal in our DFT code, 2 runs (4 to 6 atoms): 6 to 8 s each on 16 vCPUs (AMD EPYC, Intel Xeon).", "r²SCAN+rVV10 relaxation of a slab in our DFT code, 5 runs (48 to 120 atoms): 46 to 1,056 s each on 16 vCPUs (AMD EPYC).", "r²SCAN+rVV10 single point of a slab in our DFT code, 5 runs (48 to 120 atoms): 27 to 202 s each on 16 vCPUs (AMD EPYC, Intel Xeon).", "r²SCAN+rVV10 single points of two or three slabs that differ in their far faces, for the ranking, in our DFT code (72 to 88 atoms): 62 s on 16 vCPUs (Intel Xeon).", "HSE06 band edges of AlN, at listed points and over the zone, in our DFT code (4 atoms): 10 s on 16 vCPUs (AMD EPYC).", "HSE06 band edges of MoS₂, at listed points and over the zone, in our DFT code (6 atoms): 10 s on 16 vCPUs (AMD EPYC)."]}